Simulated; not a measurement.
{"material": "amorphous Si₈₃Sc₉Ti₈ oxynitride with 9% N", "family": "silicate, aluminate and oxynitride glasses", "design": {"Al": 0, "Mg": 0, "Sr": 0, "La": 0, "Y": 0, "Sc": 9, "Ta": 0, "Ti": 8, "nitrogen": 9}, "nominal_atomic_percent": {"Si": 28.91, "Sc": 3.13, "Ti": 2.79, "O": 59.3, "N": 5.87}, "method": "One small cell of this glass, which a learned potential quenched from the melt. r²SCAN in the DFT code relaxed the atoms without spin, in a cell whose volume the potential had set, and HSE06 was run on the result. A gap lies between a cell's highest filled and lowest empty levels at Γ, so tail and defect states count. The formation energy is from the elements' crystals and O₂ and N₂ molecules, with no correction. The quench is many orders of magnitude faster than any real melt's, and the glass has no hydrogen or pores, so a deposited film may be denser or lighter. This composition may crystallise, unmix or lose nitrogen when it is really melted.", "check_against_measurements": "None of these values has been checked against measurements.", "atoms_in_the_cell": {"N": 5, "O": 47, "Sc": 3, "Si": 23, "Ti": 2}, "shows_crystalline_order": false, "formation_energy_ev_per_atom": -2.793, "r2scan_gap_ev": 3.125, "hse06_gap_ev": 4.348, "relaxation": {"converged": true, "steps": 5, "energy_change_ev": -0.1, "largest_force_left_ev_per_angstrom": 0.07}, "structure_from_the_learned_potential": {"cubic_cell_side_angstrom": 10.5, "positions_angstrom": {"N": [[2.812, 7.46, 5.501], [9.705, 0.6, 5.902], [3.052, 2.97, 0.847], [8.58, 9.893, 4.093], [2.138, 3.096, 3.594]], "O": [[4.606, 6.871, 0.979], [3.563, 0.453, 4.563], [9.623, 4.773, 8.538], [7.675, 2.691, 2.688], [9.498, 9.266, 9.721], [5.352, 2.256, 3.444], [4.835, 10.178, 2.261], [1.769, 5.013, 5.155], [2.915, 8.796, 3.103], [5.235, 0.426, 8.033], [7.087, 9.985, 6.404], [4.099, 3.551, 8.806], [3.174, 5.472, 7.297], [5.448, 4.314, 0.408], [0.882, 9.38, 4.591], [9.957, 9.332, 1.894], [4.142, 4.819, 2.538], [7.015, 9.019, 8.766], [4.022, 3.181, 6.16], [7.874, 7.172, 10.389], [0.851, 1.044, 0.509], [0.503, 6.321, 6.89], [6.745, 4.249, 4.761], [6.806, 5.765, 1.957], [9.216, 2.905, 0.007], [7.296, 1.724, 5.162], [5.668, 6.513, 5.503], [4.466, 9.661, 10.125], [10.346, 3.255, 5.53], [7.828, 0.311, 1.598], [4.967, 8.472, 7.107], [8.226, 5.639, 6.395], [1.6, 5.133, 1.756], [9.507, 6.3, 1.692], [5.219, 1.738, 10.373], [0.911, 7.053, 3.429], [1.127, 3.263, 9.551], [9.953, 2.239, 7.95], [10.449, 1.171, 3.257], [1.807, 8.688, 0.341], [2.899, 1.189, 9.359], [9.001, 7.353, 8.076], [1.669, 1.707, 6.236], [5.83, 4.707, 7.258], [5.038, 8.775, 4.528], [7.629, 8.16, 2.264], [10.282, 4.599, 3.418]], "Sc": [[9.274, 1.926, 1.748], [6.018, 1.284, 1.844], [3.71, 8.58, 1.02]], "Si": [[4.412, 0.567, 9.42], [8.426, 9.533, 2.458], [6.766, 2.808, 4.056], [4.43, 3.241, 10.332], [8.336, 8.221, 9.242], [10.028, 3.321, 9.178], [1.927, 2.096, 10.338], [0.325, 5.843, 2.509], [0.054, 1.935, 6.477], [4.269, 4.243, 7.363], [6.068, 9.583, 7.584], [4.156, 9.782, 3.658], [1.836, 8.138, 4.194], [2.029, 6.096, 6.301], [2.739, 4.003, 2.222], [8.058, 0.321, 5.451], [0.845, 3.906, 4.435], [7.96, 6.791, 1.454], [6.667, 5.302, 5.986], [9.473, 5.962, 7.437], [5.247, 5.514, 1.516], [10.212, 10.496, 4.352], [4.594, 7.732, 5.7]], "Ti": [[0.372, 9.68, 0.364], [3.023, 2.123, 5.055]]}}, "structure_relaxed_by_dft": {"cubic_cell_side_angstrom": 10.5, "positions_angstrom": {"N": [[2.818, 7.463, 5.491], [9.699, 0.615, 5.882], [3.041, 2.985, 0.836], [8.587, 9.886, 4.094], [2.124, 3.106, 3.592]], "O": [[4.6, 6.874, 0.994], [3.583, 0.444, 4.588], [9.635, 4.77, 8.529], [7.637, 2.67, 2.679], [9.494, 9.223, 9.77], [5.334, 2.26, 3.436], [4.888, 10.182, 2.292], [1.773, 5.013, 5.156], [2.944, 8.807, 3.106], [5.222, 0.398, 8.049], [7.082, 9.973, 6.417], [4.074, 3.551, 8.785], [3.197, 5.49, 7.271], [5.436, 4.33, 0.387], [0.895, 9.409, 4.571], [9.984, 9.324, 1.947], [4.147, 4.813, 2.535], [7.013, 8.996, 8.786], [4.018, 3.194, 6.133], [7.865, 7.122, 10.375], [0.824, 1.056, 0.518], [0.511, 6.314, 6.889], [6.733, 4.241, 4.753], [6.807, 5.75, 1.953], [9.226, 2.917, 10.496], [7.274, 1.7, 5.143], [5.663, 6.496, 5.508], [4.489, 9.668, 10.17], [10.31, 3.285, 5.533], [7.855, 0.308, 1.604], [4.983, 8.447, 7.116], [8.226, 5.622, 6.397], [1.599, 5.14, 1.763], [9.514, 6.306, 1.689], [5.21, 1.752, 10.368], [0.935, 7.083, 3.397], [1.132, 3.248, 9.535], [9.959, 2.238, 7.94], [10.417, 1.197, 3.249], [1.791, 8.701, 0.388], [2.892, 1.164, 9.381], [8.999, 7.356, 8.062], [1.65, 1.746, 6.158], [5.838, 4.687, 7.257], [5.059, 8.767, 4.544], [7.625, 8.156, 2.237], [10.276, 4.643, 3.443]], "Sc": [[9.283, 1.962, 1.763], [6.05, 1.295, 1.835], [3.696, 8.575, 1.027]], "Si": [[4.408, 0.555, 9.439], [8.434, 9.523, 2.464], [6.749, 2.791, 4.06], [4.416, 3.248, 10.319], [8.342, 8.197, 9.256], [10.034, 3.319, 9.166], [1.911, 2.085, 10.343], [0.329, 5.856, 2.514], [0.028, 1.954, 6.457], [4.272, 4.243, 7.339], [6.073, 9.563, 7.6], [4.182, 9.787, 3.678], [1.846, 8.165, 4.18], [2.031, 6.101, 6.294], [2.738, 4.007, 2.227], [8.052, 0.307, 5.448], [0.828, 3.919, 4.446], [7.961, 6.782, 1.448], [6.672, 5.289, 5.986], [9.479, 5.961, 7.434], [5.244, 5.512, 1.512], [10.209, 0.012, 4.335], [4.604, 7.724, 5.705]], "Ti": [[0.361, 9.681, 0.402], [3.034, 2.123, 5.032]]}}, "run_times": ["a learned potential's quench at 7 K/ps in LAMMPS, 4 melts to a run, 4 runs (399 to 402 atoms): 4,690 to 5,491 s each on 4 vCPUs (AMD EPYC).", "a learned potential's quench of 6 small cells in LAMMPS (80 atoms): 291 s on 4 vCPUs (AMD EPYC).", "r²SCAN relaxation, 6 runs (78 to 80 atoms): 24 to 93 s each on 16 vCPUs (AMD EPYC, Intel Xeon).", "r²SCAN single point, 6 runs (78 to 80 atoms): 6 to 18 s each on 16 vCPUs (AMD EPYC, Intel Xeon).", "HSE06 single point, 6 runs (78 to 80 atoms): 13 to 29 s each on 16 vCPUs (AMD EPYC, Intel Xeon)."]}